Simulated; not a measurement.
{"property": "ideal shear strength", "host": "MoSi2", "host_structure": "C40", "load": "shear on (0 0 0 1) along [0 1 -1 0]", "series": ["Ideal strengths of C40 MoSi2", "The ideal strength of C40 crystals in shear on (0 0 0 1) along [0 1 -1 0]"], "definition": "The crystal's (0 0 0 1) planes, whose normal is z, are sheared evenly towards [0 1 -1 0], which is x, with its atoms and the other five stresses relaxed. The ideal strength is the first peak of the true stress against the engineering strain, along a path that keeps the cell's periodicity and the symmetry that the load leaves. It is an upper bound for a crystal with no defects, and real ones usually fail far below it.", "method": "r²SCAN, PBEsol and RPBE each relaxed the crystal and followed its own path, in VASP 6.6.1 (a patched build), in a cell of 9 atoms with 972 k-points and Methfessel–Paxton smearing of 0.2 eV. All values are from plane waves to 600 eV and the PAW datasets Mo_sv_GW and Si. Stresses were corrected for the basis's Pulay stress. An optimiser of ours relaxed whatever the load's symmetry leaves free, until what was left should change the stress by about 1% or 0.02 GPa, though a point, even the peak, can be some 6% high where the crystal is about to give way. The highest point was then nudged, within that symmetry, and relaxed again more tightly. A fall of under 2% or 0.12 GPa isn't counted as a peak. The peak is the highest calculated point, so its strain can be off by half a step, and its stress can be about 2% low. The runs had no spin, and at the highest stress a start from parallel moments found no lower state. r²SCAN's path was tested near its highest stress, and further back if it was unstable there. The test took the phonons by finite displacements (Phonopy), at Γ alone, and long waves in every direction from the elastic constants under that stress. It misses instabilities at other wavevectors, and any that has healed by that strain. Wavevectors are in the conventional cell's reciprocal vectors. There is no spin–orbit coupling, zero-point motion or temperature.", "known_errors": "On the cases calculated so far, the main method missed its check against published measurements, most of them taken from abstracts or at second hand: a crystal's lowest limit in shear differed from the stress at an indenter's first pop-in by 38% (1.9 GPa) at the median of 22 crystals, and was the higher in 12, and the order was right in 83% of the pairs whose measurements differ by over 30%. In a sample of cases, a finer k-mesh with less smearing moved most peaks by under 1%, but several metals' by up to 7%. Where a curve pauses, the mesh can also decide whether that pause counts as the first peak, and so change the value severalfold. Single points in a second code, our DFT code, on the same structures gave most peak stresses within 2%, and all over 1 GPa within 6%. A metal's first slope is less certain than its peak. ", "doubts": ["Some of these results are doubtful; see the notes after them."], "peak_stress_GPa": {"r2SCAN": 27.4, "PBEsol": 25.1, "RPBE": 23.5}, "agreement": "The methods span 3.9 GPa, or 15% of their mean size.", "strain_at_the_peak_percent": {"r2SCAN": 22.3, "PBEsol": 21.0, "RPBE": 21.0}, "how_the_path_ends": {"r2SCAN, PBEsol and RPBE": "The stress passes through a smooth peak."}, "earlier_instability": "In r²SCAN no tested phonon or long wave is clearly unstable at a strain of 21.0%, where the stress is 99% of its highest.", "peak_stress_over_modulus_under_this_load_r2SCAN": 0.175, "unstrained_crystal": {"space_group": "P6_222 (180)", "conventional_cell_to_which_the_indices_refer": {"r2SCAN": {"a_ang": 4.584, "c_ang": 6.577, "gamma": 120.0}, "PBEsol": {"a_ang": 4.576, "c_ang": 6.57, "gamma": 120.0}, "RPBE": {"a_ang": 4.63, "c_ang": 6.634, "gamma": 120.0}}, "modulus_under_this_load_from_the_elastic_constants_r2SCAN_GPa": 157, "the_same_from_a_parabola_through_the_path's_first_three_points_r2SCAN_GPa": 157, "structure_r2SCAN": {"cell_ang": [[0.0, -4.584, 0.0], [3.97, 2.292, 0.0], [0.0, 0.0, 6.577]], "atoms_ang": ["Mo 0.000 -2.292 3.288", "Mo 1.985 1.146 1.096", "Mo 1.985 -1.146 5.480", "Si 1.301 0.000 3.288", "Si 3.320 -1.166 1.096", "Si 3.320 1.166 5.480", "Si 2.669 -2.292 3.288", "Si 0.650 -1.126 1.096", "Si 0.650 -3.458 5.480"]}}, "path_r2SCAN": {"columns": ["strain_percent", "stress_GPa", "energy_meV_per_atom", "volume_change_percent", "strain_along_z_percent", "the_Mo–Si_bond_that_stretches_most_ang"], "rows": ["0.0 | 0.0 | 0.0 | 0.0 | 0.0 | 2.567", "1.4 | 2.19 | 1.3 | 0.0 | 0.0 | 2.58", "3.5 | 5.46 | 8.0 | 0.1 | 0.1 | 2.602", "7.0 | 10.8 | 31.7 | 0.2 | 0.3 | 2.643", "10.5 | 15.9 | 70.5 | 0.4 | 0.6 | 2.688", "14.0 | 20.5 | 123.5 | 0.8 | 1.1 | 2.74", "17.5 | 24.5 | 189.0 | 1.2 | 1.8 | 2.797", "21.0 | 27.1 | 264.0 | 1.7 | 2.6 | 2.86", "22.3 | 27.4 | 294.3 | 1.9 | 3.1 | 2.871", "24.5 | 26.7 | 342.9 | 2.3 | 3.9 | 2.898", "28.0 | 16.9 | 407.2 | 2.7 | 4.5 | 2.711"]}, "tests_of_stability_r2SCAN": {"columns": ["strain_percent", "lowest_phonon", "stiffness_of_the_softest_long_wave_GPa"], "rows": ["21.0 | 3.12 THz at Γ | 42.3"]}, "path_PBEsol_strain_percent_and_stress_GPa": "0.0 0.0; 1.4 2.09; 3.5 5.2; 7.0 10.3; 10.5 15.1; 14.0 19.4; 17.5 23.1; 21.0 25.1; 24.5 24.2", "path_RPBE_strain_percent_and_stress_GPa": "0.0 0.0; 1.4 1.94; 3.5 4.84; 7.0 9.58; 10.5 14.1; 14.0 18.1; 17.5 21.5; 21.0 23.5; 24.5 22.8", "at_the_highest_stress_r2SCAN": {"space_group": "C2 (5)", "stresses_xx_yy_zz_yz_xz_xy_GPa_tension_positive": [-0.05, 0.01, -0.02, 0.0, 27.4, 0.0], "bonds_in_the_cell_with_their_lengths_unstrained_and_here_ang": ["2 Mo–Si: 2.57 to 2.87", "1 Si–Si: 2.55 to 2.81", "2 Si–Si: 2.55 to 2.75", "2 Mo–Si: 2.57 to 2.76", "2 Mo–Si: 2.57 to 2.75", "1 Si–Si: 2.60 to 2.63", "4 Mo–Si: 2.64 to 2.67", "11 more sets", "1 Si–Si: 2.55 to 2.49", "2 Mo–Si: 2.67 to 2.58", "2 Mo–Si: 2.57 to 2.46"], "new_neighbours_ang": ["2 Si–Si: 2.84", "2 Si–Si: 2.85", "2 Mo–Mo: 2.91"], "structure": {"cell_ang": [[0.0, -4.551, 0.0], [3.952, 2.276, 0.0], [1.469, 0.0, 6.779]], "atoms_ang": ["Mo 0.734 -2.302 3.390", "Mo 2.198 1.139 1.139", "Mo 3.222 -1.136 5.640", "Si 2.048 -0.080 3.390", "Si 3.481 -1.101 1.154", "Si 4.593 1.192 5.643", "Si 3.373 -2.356 3.390", "Si 0.828 -1.083 1.136", "Si 1.940 -3.376 5.626"]}}, "notes_on_the_results": {"doubts": ["This crystal was treated as a metal, though r²SCAN gives it a gap of about 0.2 eV, so no hybrid was run."]}, "run_times": ["r²SCAN relaxation of the crystal, in VASP (9 atoms): 336 s on 32 vCPUs (AMD EPYC).", "r²SCAN relaxations along the path, in VASP, 3 runs (9 atoms): 409 to 1,300 s each on 32 vCPUs (AMD EPYC).", "r²SCAN single point at the peak, and a trial of moments, in VASP (9 atoms): 578 s on 32 vCPUs (AMD EPYC).", "r²SCAN phonons and stiffness of the unstrained crystal, in VASP (36 atoms): 5,194 s on 32 vCPUs (AMD EPYC).", "r²SCAN phonons and stiffness of the strained crystal, in VASP (9 atoms): 7,052 s on 32 vCPUs (Intel Xeon).", "PBEsol relaxation of the crystal, in VASP (9 atoms): 80 s on 32 vCPUs (AMD EPYC).", "PBEsol relaxations along the path, in VASP (9 atoms): 1,225 s on 32 vCPUs (AMD EPYC).", "RPBE relaxation of the crystal, in VASP (9 atoms): 117 s on 32 vCPUs (Intel Xeon).", "RPBE relaxations along the path, in VASP (9 atoms): 1,208 s on 32 vCPUs (AMD EPYC)."]}